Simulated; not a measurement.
{"formula": "NbNiP8", "space_group": "P-31c", "property": "plasma frequency and Fermi velocity", "method": {"name": "r²SCAN", "program": "The DFT code and BoltzTraP2 26.3.1", "known_error": "In our tests on 28 metals, its plasma frequencies missed the measured ones by 13% in the median and were mostly too high, most of all in the magnets Fe and FeSn, at 1.7 and 2.6 times the measured."}, "notes": ["BoltzTraP2 interpolated the bands from 553 irreducible k-points. The sums over the Fermi surface are at 300 K, without spin–orbit coupling. The plasma frequency is Drude's, unscreened. All electrons are taken to have one mean free path λ, which isn't calculated. Correlations that make electrons heavier are left out.", "These are the figures of the magnetic order that is given, and can change much with that order."], "caution": "The crystal's structure or ground state is in some doubt; see the notes after the results.", "structure": {"cell": {"a": 6.313, "c": 8.885}, "sites": [["Nb", "2c", "1/3", "2/3", 0.25], ["Ni", "2b", 0, 0, 0], ["P", "4f", "1/3", "2/3", 0.5411], ["P", "12i", 0.05, 0.3195, 0.6519]], "relaxed_in": "r²SCAN", "starting_structure": "a guess, made by putting other elements into another crystal's structure, and relaxing or resizing it with learned potentials"}, "values": {"plasma_frequency_eV": 2.79, "rms_fermi_velocity_1e5_m_per_s": 4.33, "resistivity_times_mean_free_path_1e-16_ohm_m2": 29.8, "lowest_plasma_frequency_eV": 2.66, "highest_plasma_frequency_eV": 3.03, "resistivity_times_mean_free_path_along_best_axis_1e-16_ohm_m2": 24.3, "resistivity_times_mean_free_path_along_worst_axis_1e-16_ohm_m2": 33.6, "spin_polarisation_of_current_percent": -35}, "ground_state": {"method": "r²SCAN", "program": "dft", "energy_above_hull_meV_per_atom": 16, "magnetic_order": "ferromagnetic"}, "notes_on_the_results": {"notes": ["The plasma frequency is 2.66 eV in the ab plane and 3.03 along c, with a root mean square of 2.79.", "The resistivity times λ is 33.6 × 10⁻¹⁶ Ω m² in the ab plane and 24.3 along c, with a harmonic mean of 29.8.", "The mean plasma frequency is 1.59 eV for the majority spin and 2.29 eV for the minority spin, which add in squares. In these sums the two spins have 0.10 and 0.15 states per eV and atom, with root-mean-square velocities of 3.89 and 4.60 × 10⁵ m/s. With one relaxation time, the current's spin polarisation is 35%, in favour of the minority spin.", "The remaining notes are on the crystal's structure and ground state.", "DFT often gives a metal weak moments that the real one lacks, so this one's may not be real."]}, "run_times": {"this_property": ["r²SCAN single point with band energies, 7 runs (20 atoms, 384 k-points, spin-polarised): from 21 s (bands at 40 k-points) to 61 s (bands at 553 k-points) on 16 vCPUs (AMD EPYC), summing to 5.0 min.", "BoltzTraP2, band interpolation and Boltzmann transport, 4 runs (20 atoms, 16 bands): from 6 s (40 irreducible k-points) to 8 s (553 irreducible k-points) on 4 vCPUs (AMD EPYC), summing to 29 s.", "Together these used 82 vCPU-minutes."]}}